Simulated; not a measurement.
{"film": "amorphous Ga₂O₃", "defect": "an oxygen vacancy", "series": "Oxygen vacancies in amorphous Ga₂O₃, from site to site", "method": "Plane-wave PAW DFT in our DFT code, at the one k-point (¼, ¼, ¼) and at the film's own fixed lattice. r²SCAN found the structures, with the middle of a smooth cutoff at 330 eV in the searches and then at 540 eV. HSE06, DD-PBE0 and HISS are single points at those structures, at 510 eV. DD-PBE0 has 1/ε∞ = 0.307 of exact exchange, by the film's calculated ε∞, and HISS is a double range-separated hybrid. An even number of electrons was relaxed without spin, and then tested for a lower magnetic state in r²SCAN, but in the hybrids only at saddles with a narrow gap. \"HSE06, relaxed\" is no single point, but has each structure converged again in HSE06. At each charge DFT relaxed starting structures about the site, and for a full shell that stayed there a learned potential proposed more. The lowest form at the site was taken, which needn't be the lowest in the cell. Where hops were searched, it then settled, step by step, into any lower minimum that it reaches with its electrons kept, either over less than 0.2 eV or, if that minimum is no hop away, by a way no higher than its lowest hop. Values are for the settled form unless they say otherwise. A vacancy lies at that O site of the perfect film which is left over when all O are matched to those by the least movement, so it can move while trapped electrons stay on some of the same metals. An ionised one often settles at another site, and its main level then includes that move. Annealing, which wasn't done, would let an ionised one find lower sites and the glass close up further about it, and so raise its levels. A hop moves an O or H by over 1.5 Å to another site, or changes what an H is bonded to. It keeps any trapped electrons at every minimum and saddle on its way, and in r²SCAN has a barrier back of at least 0.15 eV. Its barrier is r²SCAN's highest saddle over the start, with no zero-point energy or correction for images. Where it has several, those within 0.1 eV of that one were tested too, and some lower ones, as where its prefactor is large. Its rate adds the waiting time over any of them that lengthens the wait by a quarter or more in some method. An untested one may still be the slowest. A rate is along that one way, and counts no time in any minimum but the start. A hop's end may fall further. A single hop may be undone, so these aren't the activation energies of diffusion. Climbing-image nudged elastic bands (NEBs) ran towards the likeliest neighbouring minima. A saddle was sought at each hump, and any that converged was relaxed down both sides, until saddles, or NEBs with no hump, joined the two ends, or a few rounds had run. The lowest hops found are given, with each sort of end in turn. Rates are from harmonic transition-state theory with quantum modes and no thermal expansion, times Skodje and Truhlar's tunnelling factor for a parabolic barrier. A prefactor is one saddle's rate divided by exp(−barrier/kT), so it includes the zero-point energy, which the barrier leaves out. Every method's rate has r²SCAN's prefactor, in which any other mode within 15 cm⁻¹ of zero counts as 15. The modes are the whole cell's, at the lower cutoff. Structures and charges are r²SCAN's. In, Ga and Zn count as bonded to O within 2.65, 2.35 and 2.5 Å, and to H within 2.45, 2.2 and 2.25. A bond to O is broken or made if it passes that by 0.15 Å on both sides. Coordinates are in Å from the O, the vacant site, the H or the middle of two H.", "film's_making": "The film is modelled by 8 cubic, periodic and stoichiometric cells of 180 atoms, with no surface and no hydrogen of their own. A learned potential cooled each from a melt, at 10 K/ps from 1,900 to 700 K, at no pressure. r²SCAN relaxed the cells to zero pressure, though a cube keeps a shear stress of about 1 GPa, and aged them: it put a vacancy (neutral, and +2) or a proton at each O, or a hydride beside each metal atom, relaxed, undid that and relaxed again, and kept any form that was over 0.04 eV lower with no O–O or metal–metal bond. A wider search can still find lower ones. A sputtered or ALD film isn't made so, and its structure may differ.", "known_errors": "At 34 sites r²SCAN's search was repeated with twice the effort and another seed. Of their 50 lowest barriers, 37 stayed within 0.05 eV. The rest moved by a median of 24%, and three several-fold, mostly as the defect began in another form. At the full cutoff and with opposite finite differences, 12 hops' r²SCAN prefactors moved by 0.08 of a decade (root mean square; 20%), but the harmonic approximation itself wasn't tested. Converged again in cells eight times as large, in r²SCAN at the lower cutoff, 61 barriers moved by 0.10 eV (root mean square; 12% of their mean), and most where the defect rearranges the film widely. Nine more had saddles whose filled level lay over r²SCAN's conduction edge or within 0.3 eV of it, and at least four of those ionised. Even with their electrons kept at the defect, the nine fell by 25% on average (17% in HSE06 at those structures), and two by over 75%. At the same structures, 31 r²SCAN barriers differed in VASP by 0.05 eV (root mean square; 6%). Against the RPA at the same structures, 36 barriers of defects with H were on average 12% lower in r²SCAN, and 7 to 8% in HSE06 and DD-PBE0, while HISS's scattered by 12%. For 24 of bare vacancies, the root mean square difference was 5% in HSE06 and DD-PBE0, 10% in r²SCAN and 14% in HISS. ", "lab_check": "We found no measured barrier or rate that is known to be this defect's, so these values are unchecked. Models of films' anneals and transistors' drift that were built on like calculations have missed their tests against measurements.", "cell": {"atoms": "Ga72 O108", "side_Å": 12.88, "film's_density_g/cm³": 5.26}, "site": "cell 2, site 148 (Ga3), an O that was chosen at random, apart from its cell's others", "charges": [{"charge": "+2", "start": {"vacant_O_site_in_the_perfect_film": {"its_metals_(and_how_many_O_each_has)": "Ga at 1.86 Å (5 O), Ga at 1.86 Å (5 O), Ga at 1.91 Å (5 O)", "Bader_charge_e": -1.34, "electron's_potential_energy_over_the_mean_at_O_eV": -0.17}}, "search": "13 relaxations at neighbouring places, 24 NEBs and 29 saddles", "hops": [{"hop": "the vacancy moves", "saddles_on_the_way": 3, "film's_change": {"furthest_move": "O by 2.89 Å", "move_over_0.5_Å": "4 O and 3 Ga", "bonds_broken": "5 Ga–O", "bonds_made": "4 Ga–O"}, "saddle": {"its_unstable_mode_moves_most": "O", "moving_O's_metals": "Ga at 1.90 Å (4 O), Ga at 1.95 Å (5 O), Ga at 2.32 Å (5 O)", "atoms_within_3.5_Å_of_the_moving_O_xyz": "O 0.00 0.00 0.00; Ga 0.11 -1.82 -0.54; Ga 1.25 1.36 0.64; Ga -2.27 -0.03 -0.45; Ga -0.94 -0.05 2.26; O -1.72 -1.83 -0.32; O -1.49 0.98 -1.81; O 0.64 0.90 2.38; Ga 0.32 1.47 -2.18; O 0.74 2.51 -0.77; O 1.85 -2.13 -0.34; O 2.81 0.50 0.18; O -2.57 0.28 1.37; O -0.91 -1.94 2.34", "imaginary_wavenumber_cm⁻¹": 139}, "end": {"metals_about_the_emptied_site": "Ga3"}, "end_over_the_start_eV": {"r²SCAN": -2.91, "HSE06": -2.92, "DD-PBE0": -2.94, "HISS": -3.06, "HSE06, relaxed": -2.92}, "barrier_eV": {"r²SCAN": 0.31, "HSE06": 0.45, "DD-PBE0": 0.55, "HISS": 0.68, "HSE06, relaxed": 0.45}, "barrier's_range_across_methods": {"eV": 0.38, "percent_of_their_mean": 77}, "zero-point_change_eV": -0.09, "other_saddles_that_slow_it": [{"over_r²SCAN's_highest_eV": {"r²SCAN": -0.04, "HSE06": -0.05, "DD-PBE0": -0.06, "HISS": -0.07}, "imaginary_wavenumber_cm⁻¹": 113, "zero-point_change_eV": -0.1, "prefactor_THz": {"100 °C": 120.0, "250 °C": 78.0, "400 °C": 64.0}}], "rates": {"100 °C": {"prefactor_THz": 120.0, "log10_of_the_rate_per_second": {"r²SCAN": 9.8, "HSE06": 8.0, "DD-PBE0": 6.5, "HISS": 4.8, "HSE06, relaxed": 8.0}, "range_in_decades": 5.0}, "250 °C": {"prefactor_THz": 78.0, "log10_of_the_rate_per_second": {"r²SCAN": 10.8, "HSE06": 9.5, "DD-PBE0": 8.5, "HISS": 7.2, "HSE06, relaxed": 9.5}, "range_in_decades": 3.6}, "400 °C": {"prefactor_THz": 64.0, "log10_of_the_rate_per_second": {"r²SCAN": 11.3, "HSE06": 10.3, "DD-PBE0": 9.5, "HISS": 8.6, "HSE06, relaxed": 10.3}, "range_in_decades": 2.7}}, "notes": ["Its rates count the other saddle given too, while the barrier and the prefactor beside them are those of r²SCAN's highest alone. A height over it is from single points at both saddles, as the search left them, with spin tested only at a narrow gap. Relaxed HSE06 takes HSE06's."]}, {"hop": "the vacancy moves", "saddles_on_the_way": 3, "film's_change": {"furthest_move": "O by 2.16 Å", "move_over_0.5_Å": "10 O and 7 Ga", "bonds_broken": "10 Ga–O", "bonds_made": "7 Ga–O"}, "saddle": {"its_unstable_mode_moves_most": "O", "moving_O's_metals": "Ga at 1.90 Å (4 O), Ga at 1.97 Å (4 O), Ga at 2.34 Å (5 O), Ga at 2.34 Å (5 O)", "atoms_within_3.5_Å_of_the_moving_O_xyz": "O 0.00 0.00 0.00; Ga 1.49 1.17 -0.22; Ga -1.09 0.99 -1.31; Ga 0.77 -1.75 1.35; Ga -1.39 -0.10 1.88; O 0.63 1.64 -1.86; O 0.51 0.05 2.51; O -0.96 -1.91 1.92; O -2.36 -0.21 -1.67; O 1.57 2.23 1.25; O -2.98 0.00 0.99; O 3.13 1.12 -1.07", "imaginary_wavenumber_cm⁻¹": 117}, "end": {"metals_about_the_emptied_site": "Ga3"}, "end_over_the_start_eV": {"r²SCAN": -0.63, "HSE06": -0.51, "DD-PBE0": -0.4, "HISS": -0.3, "HSE06, relaxed": -0.51}, "barrier_eV": {"r²SCAN": 0.59, "HSE06": 0.81, "DD-PBE0": 1.0, "HISS": 1.26, "HSE06, relaxed": 0.81}, "barrier's_range_across_methods": {"eV": 0.67, "percent_of_their_mean": 75}, "zero-point_change_eV": -0.17, "rates": {"100 °C": {"prefactor_THz": 1200.0, "log10_of_the_rate_per_second": {"r²SCAN": 7.1, "HSE06": 4.2, "DD-PBE0": 1.6, "HISS": -2.0, "HSE06, relaxed": 4.1}, "range_in_decades": 9.1}, "250 °C": {"prefactor_THz": 550.0, "log10_of_the_rate_per_second": {"r²SCAN": 9.1, "HSE06": 6.9, "DD-PBE0": 5.1, "HISS": 2.6, "HSE06, relaxed": 6.9}, "range_in_decades": 6.5}, "400 °C": {"prefactor_THz": 390.0, "log10_of_the_rate_per_second": {"r²SCAN": 10.2, "HSE06": 8.5, "DD-PBE0": 7.1, "HISS": 5.1, "HSE06, relaxed": 8.5}, "range_in_decades": 5.0}}}, {"hop": "the vacancy moves", "saddles_on_the_way": 4, "film's_change": {"furthest_move": "O by 2.51 Å", "move_over_0.5_Å": "6 O and 6 Ga", "bonds_broken": "7 Ga–O", "bonds_made": "7 Ga–O"}, "saddle": {"its_unstable_mode_moves_most": "O", "moving_O's_metals": "Ga at 1.79 Å (4 O), Ga at 1.82 Å (4 O)", "atoms_within_3.5_Å_of_the_moving_O_xyz": "O 0.00 0.00 0.00; Ga -1.57 0.65 0.55; Ga 0.46 -1.49 -0.94; O 1.99 -1.74 0.14; O -2.16 0.94 -1.29; O -0.35 -1.09 -2.55; Ga 0.87 2.28 -1.47; O -1.20 1.72 1.96; O 0.94 -0.26 2.88; Ga 1.71 -1.85 2.00; Ga -1.21 0.58 -3.08; Ga -0.59 0.63 3.36; O -3.36 0.12 0.86", "imaginary_wavenumber_cm⁻¹": 138}, "end": {"metals_about_the_emptied_site": "Ga3"}, "end_over_the_start_eV": {"r²SCAN": -1.95, "HSE06": -1.88, "DD-PBE0": -1.84, "HISS": -1.83, "HSE06, relaxed": -1.89}, "barrier_eV": {"r²SCAN": 0.7, "HSE06": 0.84, "DD-PBE0": 0.93, "HISS": 1.01, "HSE06, relaxed": 0.84}, "barrier's_range_across_methods": {"eV": 0.31, "percent_of_their_mean": 36}, "zero-point_change_eV": -0.07, "rates": {"100 °C": {"prefactor_THz": 84.0, "log10_of_the_rate_per_second": {"r²SCAN": 4.4, "HSE06": 2.5, "DD-PBE0": 1.4, "HISS": 0.2, "HSE06, relaxed": 2.6}, "range_in_decades": 4.2}, "250 °C": {"prefactor_THz": 64.0, "log10_of_the_rate_per_second": {"r²SCAN": 7.0, "HSE06": 5.7, "DD-PBE0": 4.9, "HISS": 4.0, "HSE06, relaxed": 5.7}, "range_in_decades": 3.0}, "400 °C": {"prefactor_THz": 56.0, "log10_of_the_rate_per_second": {"r²SCAN": 8.5, "HSE06": 7.4, "DD-PBE0": 6.8, "HISS": 6.2, "HSE06, relaxed": 7.4}, "range_in_decades": 2.3}}}]}, {"charge": "0", "start": {"vacant_O_site_in_the_perfect_film": {"its_metals_(and_how_many_O_each_has)": "Ga at 1.86 Å (5 O), Ga at 1.86 Å (5 O), Ga at 1.91 Å (5 O)", "Bader_charge_e": -1.34, "electron's_potential_energy_over_the_mean_at_O_eV": -0.17}, "trapped_electrons": {"of_the_highest_filled_level": "Ga with 3 O has 20% (and gains 0.72 e), Ga with 4 O has 18% (and gains 0.54 e)", "closest_of_those_metals": "Ga–Ga at 2.42 Å, against 2.80 in the perfect film"}}, "search": "14 relaxations at neighbouring places, 28 NEBs and 24 saddles", "ionising": "It can give electrons to the conduction band. In r²SCAN the lowest such way found has its top 1.03 eV over the start. That is only an upper bound, and has no rate, since the band lies well over its true edge at this k-point. That way is lower than any hop that was found at this charge, so in r²SCAN it would probably ionise first.", "hops": [{"hop": "the vacancy moves", "saddles_on_the_way": 5, "at_the_highest": "a rearrangement on the way", "film's_change": {"furthest_move": "O by 2.30 Å", "move_over_0.5_Å": "16 O and 9 Ga", "bonds_broken": "9 Ga–O", "bonds_made": "11 Ga–O"}, "saddle": {"its_unstable_mode_moves_most": "O", "moving_O's_metals": "Ga at 1.85 Å (3 O), Ga at 1.91 Å (5 O), Ga at 2.20 Å (5 O)", "atoms_within_3.5_Å_of_the_moving_O_xyz": "O 0.00 0.00 0.00; Ga -1.82 0.22 -0.26; Ga 1.76 0.53 0.53; Ga 0.46 0.90 -1.95; O 2.20 0.72 -1.32; O 0.28 -0.99 -2.47; O 0.94 2.06 1.50; O 2.33 -1.13 1.09; Ga 0.98 -2.23 1.52; O -2.23 -1.69 -0.71; Ga -1.50 2.67 -0.92; O 0.30 2.76 -1.81; O -3.31 0.25 0.87"}, "end": {"trapped_electrons": {"of_the_highest_filled_level": "Ga with 3 O has 28% (and gains 0.84 e), Ga with 4 O has 12% (and gains 0.27 e)", "closest_of_those_metals": "Ga–Ga at 2.72 Å, against 4.09 in the perfect film"}, "metals_about_the_emptied_site": "Ga3"}, "end_over_the_start_eV": {"r²SCAN": 0.65, "HSE06": 0.75, "DD-PBE0": 0.8, "HISS": 0.94, "HSE06, relaxed": 0.75}, "barrier_eV": {"r²SCAN": 1.66, "HSE06": 1.79, "DD-PBE0": 1.87, "HISS": 2.02}, "barrier's_range_across_methods": {"eV": 0.36, "percent_of_their_mean": 20}, "notes": ["At the saddle, relaxing in HSE06 led to another structure, with a move of 0.5 Å, so that has no value.", "It has no rates, as the start or the saddle has another imaginary mode, or the saddle none."]}]}], "note_on_the_runs": "A run of rough relaxations has up to four, with the time of all and the steps of the longest.", "run_times": ["rough r²SCAN relaxations of a search, in our DFT code, 8 runs (179 atoms): 118 to 619 s each on 8 vCPUs (AMD EPYC).", "rough r²SCAN bands, with their saddles and descents, in our DFT code, 52 runs (179 atoms): 128 to 1,833 s each on 8 vCPUs (AMD EPYC, Intel Xeon).", "r²SCAN saddle search and single point, in our DFT code, 5 runs (179 atoms): 302 to 573 s each on 8 vCPUs (AMD EPYC).", "single points in HSE06, DD-PBE0, HISS, with the search for lower states, in our DFT code, 8 runs (179 atoms): 33 to 53 s each on one H200.", "HSE06 saddle search and single point, in our DFT code, 4 runs (179 atoms): 22 to 45 s each on one H200.", "r²SCAN relaxation and single point, in our DFT code, 4 runs (179 atoms): 190 to 302 s each on 8 vCPUs (AMD EPYC).", "HSE06 relaxation and single point, in our DFT code, 4 runs (179 atoms): 17 to 26 s each on one H200.", "the whole cell's rough r²SCAN force constants, by finite differences, in our DFT code, 6 runs (179 atoms): 157 to 219 s each on one H200.", "the whole cell's rough r²SCAN force constants, by finite differences, in our DFT code (179 atoms): 237 s on one H100.", "single points in r²SCAN, HSE06, DD-PBE0, HISS, with the search for lower states, in our DFT code, 2 runs (179 atoms): 50 s each on one H100."]}